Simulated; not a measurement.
{"material": "P4₁2₁2 TeO₂(101) on I-42d SiO₂(101)", "family": "junctions of semiconductors and insulators", "design": {"substrate": "SiO2 I-42d", "film": "TeO2", "fit": 1}, "method": "One abrupt interface between two stoichiometric slabs in vacuum, at 0 K, with the film strained to the substrate. Indices are on the axes of each space group's standard setting. Each crystal was relaxed beforehand in r²SCAN+rVV10 in VASP. The learned potential PET-MAD ranked its faces and endings, and with D3 chose the arrangement, and but for magnetic metals and some other magnets set the film's thinning and inner displacements and each slab's far face, which DFT holds as they are. r²SCAN+rVV10 in our DFT code (PAW, 480 eV, dipole correction) relaxed up to 6 Å on each side of the interface, and the same atoms of each slab alone, for up to three pairs of endings. The values are those of the pair with the highest work of separation less the cost of its two cuts, which is the potential's less what the bare slabs gain in DFT. That pair's bare substrate is then looked up in a table, made once beforehand, of the slabs that this library's calculations relaxed for the same cut of that face. The lowest in the same cell and on the same k-mesh is taken, unless one on another mesh, or in a smaller cell that tiles this one, is clearly lower. Any with more paired anions is passed over. The table's slab is run as it stands, in this cell and on this k-mesh, and here it's 1.31 J/m² lower than the search's own. So the work of separation, the substrate's bare levels and the dipole are that slab's. The bare film is the search's own, and may not be its lowest. The field that carries the joined cell's band edges to the interface is still fitted with the search's own slab. Band edges are those of the unstrained bulk crystals in HSE06, plus any spin–orbit shift, lined up by the atoms' potentials in each slab's middle, and followed to the interface along any field there. The spin–orbit shifts of TeO₂ are from r²SCAN in VASP.", "check_against_measurements": {"summary": "The valence offsets were compared with published measurements on 103 pairs, whatever face was measured, and the conduction offsets on 40, many of them derived from measured gaps. They were 0.91 and 0.93 eV off (root mean square). Half of the valence offsets were within 0.38 eV, but 19 missed by over 1 eV, and the worst by 3.9 eV. Sorted afterwards, those with a face that is said to be made neutral by a partly filled plane, or with a warning of a field, did no better than predicting no change, and those with a gap of over 6 eV were about 1.2 eV off. The work and the dipole are unchecked. About a fifth of the library was added after this comparison: most of its magnets, ordered alloys and semimetals, every crystal of over 24 atoms, and those with Pr, Nd or a noble gas.", "properties": {"valence offset": {"bar": "missed, with a mean error in a change of 0.92 eV, against a bar of 0.35 and 1.76 for predicting no change", "least_change_taken_as_resolved": "0.95 eV"}, "conduction offset": {"bar": "missed, with a mean error in a change of 0.70 eV, against a bar of 0.35 and 1.42 for predicting no change", "least_change_taken_as_resolved": "0.95 eV"}}}, "known_limit": "Our DFT code often warns that a k-mesh, which is shifted off Γ, lacks the crystal's symmetry. For 107 bulk crystals with that warning, the HSE06 gaps were within 0.1 eV of VASP's. Its effect on the slabs is untested.", "warnings": ["Nothing tests how far the two crystals would react in time, or whether this interface could be grown. Other faces, endings or oxygen contents can give very different values."], "caution": "Some of these results are doubtful; see the notes after them.", "substrate": {"formula": "SiO2", "space_group": "I-42d", "lattice_lengths_A": [4.886, 4.886, 7.298], "face": "(101)", "cells_in_the_ending": 2, "outer_planes_before_relaxing": "O, Si₂O₂ at 1.6 Å, O₂ at 2.0 Å, Si₂O₂ at 2.5 Å", "on_the_relaxed_bare_face": "each element's outermost atom lies at a depth of 0.0 Å for O and 1.2 Å for Si", "hse06_gap_eV": 7.83, "r2scan_rvv10_gap_without_spin_orbit_coupling_eV": 6.53, "spin_orbit_coupling_included": false, "bare_ionisation_energy_eV": 10.0, "bare_electron_affinity_eV": 2.17}, "film": {"formula": "TeO2", "space_group": "P4_12_12", "lattice_lengths_A": [4.776, 4.776, 7.6], "face": "(101)", "cells_in_the_ending": 1, "outer_planes_before_relaxing": "TeO₂, TeO at 0.9 Å, O at 1.2 Å, TeO at 1.7 Å", "on_the_relaxed_bare_face": "each element's outermost atom lies at a depth of 0.0 Å for O and 0.1 Å for Te", "note": "The lattice lengths are the unstrained crystal's, and the bare levels the strained film's.", "hse06_gap_eV": 4.12, "r2scan_rvv10_gap_without_spin_orbit_coupling_eV": 3.46, "spin_orbit_coupling_included": true, "bare_ionisation_energy_eV": 7.07, "bare_electron_affinity_eV": 2.94}, "fit": "1 cell of TeO₂(101) on 2 of SiO₂(101), with [010] along [010], in 42.9 Å² and 120 atoms; the film is strained by +2.3% and −2.2% in the plane and −0.3% along its normal", "values": {"valence_offset_eV": 2.32, "conduction_offset_eV": -1.38, "work_of_separation_J_per_m2": 0.98, "shortest_distance_across_A": 1.64, "interface_dipole_eV": -0.61, "alignment": "straddling (type I), with the lower conduction edge in TeO₂ and the higher valence edge in TeO₂"}, "standard_errors": {}, "definitions": {"valence_offset_eV": "The film's valence edge less the substrate's.", "conduction_offset_eV": "The film's conduction edge less the substrate's.", "work_of_separation_J_per_m2": "The energy to part the interface into two relaxed slabs, with the film still strained.", "shortest_distance_across_A": "The shortest distance between an atom of the substrate and one of the film.", "interface_dipole_eV": "How far joining raises the film's levels against the substrate's, from where a common vacuum level puts them."}, "search": ["the learned potential PET-MAD, with D3's dispersion, relaxed 64 placings of 2 pairs of endings, and has a work of separation of 2.27 J/m² for this one, against its own bare slabs", "SiO₂(101) is made neutral by a partly filled outer plane, and ends, before relaxing and in 2 cells of its face, in O, Si₂O₂ at 1.6 Å, O₂ at 2.0 Å, Si₂O₂ at 2.5 Å", "TeO₂ ends, before relaxing and in one cell of its face, in TeO₂, TeO at 0.9 Å, O at 1.2 Å, TeO at 1.7 Å", "TeO₂ is chiral, and the search may have laid it in either hand"], "other_endings": ["with SiO₂ ending in O, O at 0.4 Å, Si₂O at 0.9 Å, O₂ at 2.5 Å, the search's own cells rank 0.21 J/m² behind in the same DFT, and that pair was taken no further"], "bonding": "shortest distance across 1.64 Å (O–Si, the film's atom first); contacts within 1.17 times their covalent radii and 0.7 Å of both atoms' shortest: O–Si 2.3 per nm² at 1.64 Å, Te–O 2.3 per nm² at 2.03 Å", "structure": {"cell_A": [[4.886, 0.0, 0.0], [0.0, 8.782, 0.0], [0.0, 0.0, 53.76]], "symbols": "O Si Si O O O O O O Si Si O O Si Si O O O O O O Si Si O O Si Si O O O O O O Si Si O O Si Si O O O O O O Si Si O O Si Si O O O O O O Si Si O Te O O O Te O O Te O O O Te Te O O O Te O O Te O O O Te Te O O O Te O O Te O O O Te Te O O O Te O O Te O O O Te Te O O O Te O O Te O O O Te", "substrate_atoms": 60, "positions_from_the_learned_potential_A": [[2.98, 2.51, 7.07], [4.62, 6.59, 9.12], [2.4, 2.22, 8.46], [3.55, 5.54, 8.67], [1.16, 1.14, 8.64], [1.74, 3.58, 9.24], [4.25, 8.09, 9.16], [1.18, 6.15, 9.49], [3.54, 1.76, 9.61], [2.33, 4.97, 9.63], [4.84, 0.84, 9.62], [2.95, 5.14, 11.11], [0.5, 0.66, 11.13], [0.0, 0.63, 12.66], [2.44, 5.02, 12.66], [3.66, 8.36, 12.73], [1.22, 3.97, 12.73], [1.92, 6.46, 13.17], [4.36, 2.07, 13.17], [1.22, 0.16, 13.61], [3.66, 4.56, 13.61], [2.44, 7.9, 13.68], [4.89, 3.5, 13.68], [2.97, 7.82, 15.2], [0.53, 3.43, 15.2], [0.0, 3.35, 16.72], [2.44, 7.74, 16.72], [3.66, 2.3, 16.79], [1.22, 6.69, 16.79], [1.92, 0.39, 17.23], [4.36, 4.78, 17.23], [1.22, 2.88, 17.67], [3.66, 7.27, 17.67], [2.44, 1.83, 17.74], [4.89, 6.22, 17.74], [2.97, 1.75, 19.26], [0.53, 6.14, 19.26], [0.0, 6.06, 20.78], [2.44, 1.67, 20.78], [3.66, 5.01, 20.85], [1.22, 0.62, 20.85], [1.92, 3.11, 21.29], [4.36, 7.5, 21.29], [1.21, 5.6, 21.73], [3.67, 1.2, 21.74], [2.44, 4.56, 21.8], [0.0, 0.14, 21.78], [2.92, 4.64, 23.35], [0.58, 8.69, 23.28], [0.04, 0.07, 24.78], [2.32, 4.62, 24.85], [3.75, 7.81, 25.14], [0.96, 3.74, 24.78], [1.98, 6.03, 25.57], [4.31, 1.57, 24.85], [1.29, 8.59, 25.8], [3.41, 3.86, 25.79], [2.47, 7.5, 26.06], [4.73, 2.93, 25.6], [0.32, 2.49, 27.06], [4.64, 2.83, 46.63], [0.46, 4.87, 46.49], [3.87, 1.02, 46.69], [3.62, 7.06, 46.22], [2.49, 8.53, 45.92], [3.22, 3.53, 45.6], [0.85, 2.21, 45.13], [4.76, 5.85, 44.99], [1.1, 7.28, 44.79], [1.53, 4.82, 43.95], [2.92, 0.32, 44.15], [2.1, 3.05, 43.87], [4.54, 0.09, 42.75], [0.45, 2.71, 42.59], [4.03, 7.07, 42.49], [3.35, 4.47, 41.96], [2.34, 6.07, 41.73], [3.4, 1.0, 41.51], [0.95, 8.41, 41.11], [4.78, 3.33, 40.88], [0.88, 4.93, 40.69], [1.58, 2.36, 40.09], [2.88, 6.64, 40.01], [2.08, 0.53, 39.88], [4.52, 6.39, 38.7], [0.44, 0.27, 38.57], [4.03, 4.56, 38.49], [3.33, 1.99, 37.91], [2.34, 3.59, 37.7], [3.4, 7.29, 37.48], [0.95, 5.92, 37.08], [4.78, 0.84, 36.85], [0.88, 2.44, 36.66], [1.58, 8.65, 36.06], [2.88, 4.15, 35.98], [2.08, 6.82, 35.85], [4.52, 3.9, 34.67], [0.44, 6.56, 34.54], [4.03, 2.07, 34.46], [3.33, 8.29, 33.88], [2.34, 1.1, 33.67], [3.4, 4.81, 33.45], [0.95, 3.43, 33.05], [4.78, 7.14, 32.8], [0.88, 8.74, 32.6], [1.64, 6.23, 32.1], [2.88, 1.63, 31.94], [2.04, 4.39, 31.8], [4.59, 1.43, 30.7], [0.27, 4.37, 30.7], [4.08, 8.46, 30.26], [3.31, 5.92, 29.86], [2.3, 7.45, 29.45], [3.6, 2.42, 29.44], [1.2, 1.09, 29.17], [4.79, 4.79, 28.87], [0.81, 6.42, 28.57], [1.79, 3.96, 28.57], [2.95, 7.66, 27.62], [2.11, 2.2, 27.96]], "relaxed_positions_A": [[2.98, 2.51, 7.07], [4.62, 6.59, 9.12], [2.4, 2.22, 8.46], [3.55, 5.54, 8.67], [1.16, 1.14, 8.64], [1.74, 3.58, 9.24], [4.25, 8.09, 9.16], [1.18, 6.15, 9.49], [3.54, 1.76, 9.61], [2.33, 4.97, 9.63], [4.84, 0.84, 9.62], [2.95, 5.14, 11.11], [0.5, 0.66, 11.13], [0.0, 0.63, 12.66], [2.44, 5.02, 12.66], [3.66, 8.36, 12.73], [1.22, 3.97, 12.73], [1.92, 6.46, 13.17], [4.36, 2.07, 13.17], [1.22, 0.16, 13.61], [3.66, 4.56, 13.61], [2.44, 7.9, 13.68], [4.89, 3.5, 13.68], [2.97, 7.82, 15.2], [0.53, 3.43, 15.2], [0.0, 3.35, 16.72], [2.44, 7.74, 16.72], [3.66, 2.3, 16.79], [1.22, 6.69, 16.79], [1.92, 0.39, 17.23], [4.36, 4.78, 17.23], [1.22, 2.88, 17.67], [3.66, 7.27, 17.67], [2.44, 1.83, 17.74], [4.89, 6.22, 17.74], [2.97, 1.75, 19.26], [0.53, 6.14, 19.26], [0.0, 6.06, 20.78], [2.44, 1.67, 20.78], [3.66, 5.01, 20.85], [1.22, 0.62, 20.85], [1.92, 3.11, 21.29], [4.36, 7.5, 21.29], [1.21, 5.6, 21.72], [3.67, 1.2, 21.73], [2.44, 4.56, 21.8], [0.01, 0.14, 21.79], [2.93, 4.65, 23.35], [0.58, 8.69, 23.28], [0.05, 0.08, 24.79], [2.32, 4.62, 24.86], [3.76, 7.83, 25.15], [0.97, 3.76, 24.78], [1.99, 6.04, 25.57], [4.32, 1.58, 24.83], [1.3, 8.6, 25.79], [3.42, 3.87, 25.78], [2.47, 7.51, 26.08], [4.74, 2.93, 25.6], [0.33, 2.48, 27.05], [4.65, 2.81, 46.63], [0.46, 4.85, 46.49], [3.88, 1.0, 46.69], [3.63, 7.04, 46.22], [2.49, 8.51, 45.91], [3.23, 3.51, 45.6], [0.85, 2.19, 45.12], [4.77, 5.83, 44.98], [1.11, 7.26, 44.79], [1.54, 4.8, 43.95], [2.93, 0.3, 44.15], [2.11, 3.03, 43.87], [4.54, 0.08, 42.74], [0.45, 2.69, 42.59], [4.04, 7.06, 42.49], [3.36, 4.46, 41.96], [2.34, 6.06, 41.73], [3.4, 0.98, 41.51], [0.96, 8.39, 41.11], [4.78, 3.31, 40.88], [0.89, 4.91, 40.68], [1.58, 2.34, 40.08], [2.89, 6.62, 40.01], [2.08, 0.51, 39.88], [4.53, 6.37, 38.7], [0.44, 0.25, 38.57], [4.04, 4.54, 38.49], [3.34, 1.97, 37.91], [2.34, 3.57, 37.7], [3.4, 7.27, 37.48], [0.96, 5.9, 37.07], [4.78, 0.82, 36.85], [0.89, 2.42, 36.65], [1.58, 8.63, 36.05], [2.89, 4.13, 35.98], [2.08, 6.8, 35.85], [4.53, 3.88, 34.67], [0.44, 6.55, 34.54], [4.04, 2.05, 34.46], [3.34, 8.27, 33.88], [2.34, 1.08, 33.67], [3.4, 4.79, 33.44], [0.96, 3.41, 33.04], [4.78, 7.12, 32.81], [0.88, 8.72, 32.59], [1.64, 6.21, 32.1], [2.9, 1.6, 31.93], [2.05, 4.38, 31.81], [4.59, 1.41, 30.7], [0.29, 4.36, 30.69], [4.07, 8.46, 30.23], [3.32, 5.92, 29.85], [2.3, 7.45, 29.47], [3.6, 2.41, 29.44], [1.21, 1.07, 29.15], [4.8, 4.78, 28.88], [0.83, 6.4, 28.56], [1.8, 3.94, 28.56], [2.94, 7.68, 27.63], [2.12, 2.19, 27.97]], "largest_force_eV_per_A": 0.078}, "notes_on_the_results": {"warnings": ["Alone, the slab of SiO₂ has states deep in its gap, as a face that isn't fully reconstructed does. Its bare levels, the dipole and the work may therefore be far from a real surface's, and so may the line-up where the crystals hardly bond.", "Alone, the slab of SiO₂ has rearranged, moving an atom of Si by 2.1 Å. Its bare levels are that slab's, and the work is measured against it.", "In the joined cell, through much of the slab of TeO₂, some distances between neighbours have changed by about 0.3 Å beyond any strain, so it may no longer have the structure that is named.", "The method joins the film to the table's slab again only where under 0.5 J/m² of work is left, so this joined cell is the search's own, and may not be the lowest. A lower one would have a higher work, and could have another line-up and dipole.", "The comparison with measurements had each search's own bare slabs and joined cell, so it doesn't test a work that is found this way."]}, "run_times": ["structure search with the learned potential PET-MAD and D3 (120 atoms): 460 s on 16 vCPUs (AMD EPYC).", "r²SCAN+rVV10 potentials and edges of a bulk crystal in our DFT code, 2 runs (6 to 12 atoms): 5 to 6 s each on 16 vCPUs (AMD EPYC).", "HSE06 band edges of a bulk crystal in our DFT code, 2 runs (6 to 12 atoms): 8 to 10 s each on 16 vCPUs (AMD EPYC).", "r²SCAN+rVV10 relaxation of a slab in our DFT code, 5 runs (60 to 120 atoms): 67 to 327 s each on 16 vCPUs (Intel Xeon).", "r²SCAN+rVV10 single point of a slab in our DFT code, 5 runs (60 to 120 atoms): 28 to 166 s each on 16 vCPUs (Intel Xeon).", "r²SCAN+rVV10 single point of the table's slab in our DFT code (60 atoms): 30 s on 16 vCPUs (AMD EPYC).", "HSE06 band edges of SiO₂, at listed points and over the zone, in our DFT code (6 atoms): 9 s on 16 vCPUs (AMD EPYC).", "HSE06 band edges of TeO₂, at listed points and over the zone, in our DFT code (12 atoms): 17 s on 16 vCPUs (AMD EPYC)."]}